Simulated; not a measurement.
{"material": "Pna2₁ BiInO₃(110) on Ima2 Sr₂In₂O₅(100)", "family": "junctions of semiconductors and insulators", "design": {"substrate": "Sr2In2O5", "film": "BiInO3", "fit": 1}, "method": "One abrupt interface between two stoichiometric slabs in vacuum, at 0 K, with the film strained to the substrate. Indices are on the axes of each space group's standard setting. Each crystal was relaxed beforehand in r²SCAN+rVV10 in VASP. The learned potential PET-MAD ranked its faces and endings, and with D3 chose the arrangement, and but for magnetic metals and some other magnets set the film's thinning and inner displacements and each slab's far face, which DFT holds as they are. r²SCAN+rVV10 in our DFT code (PAW, 480 eV, dipole correction) relaxed up to 6 Å on each side of the interface, and the same atoms of each slab alone, for up to three pairs of endings. The values are those of the pair with the highest work of separation less the cost of its two cuts, which is the potential's. That pair's bare substrate is then looked up in a table, made once beforehand, of the slabs that this library's calculations relaxed for the same cut of that face. The lowest in the same cell and on the same k-mesh is taken, unless one on another mesh, or in a smaller cell that tiles this one, is clearly lower. Any with more paired anions is passed over. The table's slab is run as it stands, in this cell and on this k-mesh, and here it's 0.09 J/m² lower than the search's own. So the work of separation, the substrate's bare levels and the dipole are that slab's. The bare film is the search's own, and may not be its lowest. The field that carries the joined cell's band edges to the interface is still fitted with the search's own slab. Band edges are those of the unstrained bulk crystals in HSE06, plus any spin–orbit shift, lined up by the atoms' potentials in each slab's middle, and followed to the interface along any field there. The spin–orbit shifts of BiInO₃ are HSE06's own, on that build. They're how far the whole zone's edges move, against the mean potential, when the coupling is turned on. The spin–orbit shifts of Sr₂In₂O₅ are from r²SCAN in VASP. For Sr₂In₂O₅, VASP's first run ended with a residual of over 0.02 in its density, so the shifts are a second's, which left the kinetic energy's density unmixed.", "check_against_measurements": {"summary": "The valence offsets were compared with published measurements on 103 pairs, whatever face was measured, and the conduction offsets on 40, many of them derived from measured gaps. They were 0.91 and 0.93 eV off (root mean square). Half of the valence offsets were within 0.38 eV, but 19 missed by over 1 eV, and the worst by 3.9 eV. Sorted afterwards, those with a face that is said to be made neutral by a partly filled plane, or with a warning of a field, did no better than predicting no change, and those with a gap of over 6 eV were about 1.2 eV off. The work and the dipole are unchecked. About a fifth of the library was added after this comparison: most of its magnets, ordered alloys and semimetals, every crystal of over 24 atoms, and those with Pr, Nd or a noble gas.", "properties": {"valence offset": {"bar": "missed, with a mean error in a change of 0.92 eV, against a bar of 0.35 and 1.76 for predicting no change", "least_change_taken_as_resolved": "0.95 eV"}, "conduction offset": {"bar": "missed, with a mean error in a change of 0.70 eV, against a bar of 0.35 and 1.42 for predicting no change", "least_change_taken_as_resolved": "0.95 eV"}}}, "known_limit": "Our DFT code often warns that a k-mesh, which is shifted off Γ, lacks the crystal's symmetry. For 107 bulk crystals with that warning, the HSE06 gaps were within 0.1 eV of VASP's. Its effect on the slabs is untested.", "warnings": ["Nothing tests how far the two crystals would react in time, or whether this interface could be grown. Other faces, endings or oxygen contents can give very different values."], "caution": "Some of these results are doubtful; see the notes after them.", "substrate": {"formula": "Sr2In2O5", "space_group": "Ima2", "lattice_lengths_A": [15.853, 6.059, 5.819], "face": "(100)", "cells_in_the_ending": 1, "outer_planes_before_relaxing": "InO, O₂ at 1.8 Å, Sr₂ at 2.3 Å (the cut goes through a plane of In₂O₂, and leaves it partly filled, with InO)", "on_the_relaxed_bare_face": "each element's outermost atom lies at a depth of 0.0 Å for O, 0.2 Å for In and 1.9 Å for Sr", "hse06_gap_eV": 2.3, "r2scan_rvv10_gap_without_spin_orbit_coupling_eV": 1.4, "spin_orbit_coupling_included": true, "bare_ionisation_energy_eV": null, "bare_electron_affinity_eV": null}, "film": {"formula": "BiInO3", "space_group": "Pna2_1", "lattice_lengths_A": [5.972, 5.618, 8.322], "face": "(110)", "cells_in_the_ending": 1, "outer_planes_before_relaxing": "Bi₂O₂, O₂ at 1.4 Å, O₂ at 1.7 Å, In₄O at 2.1 Å (the cut goes through a plane of Bi₄O₄, and leaves it partly filled, with Bi₂O₂)", "on_the_relaxed_bare_face": "each element's outermost atom lies at a depth of 0.0 Å for O, 0.3 Å for Bi and 1.9 Å for In", "note": "The lattice lengths are the unstrained crystal's, and the bare levels the strained film's.", "hse06_gap_eV": 3.68, "r2scan_rvv10_gap_without_spin_orbit_coupling_eV": 3.42, "spin_orbit_coupling_included": true, "bare_ionisation_energy_eV": 6.38, "bare_electron_affinity_eV": 2.7}, "fit": "1 cell of BiInO₃(110) on 2 of Sr₂In₂O₅(100), with [1-10] along [01-1], in 70.5 Å² and 208 atoms; the film is strained by +3.9% and −0.5% in the plane and −1.2% along its normal", "values": {"valence_offset_eV": -0.56, "conduction_offset_eV": 0.82, "work_of_separation_J_per_m2": null, "shortest_distance_across_A": 2.07, "interface_dipole_eV": null, "alignment": "straddling (type I), with the lower conduction edge in Sr₂In₂O₅ and the higher valence edge in Sr₂In₂O₅"}, "standard_errors": {}, "definitions": {"valence_offset_eV": "The film's valence edge less the substrate's.", "conduction_offset_eV": "The film's conduction edge less the substrate's.", "work_of_separation_J_per_m2": "The energy to part the interface into two relaxed slabs, with the film still strained.", "shortest_distance_across_A": "The shortest distance between an atom of the substrate and one of the film.", "interface_dipole_eV": "How far joining raises the film's levels against the substrate's, from where a common vacuum level puts them."}, "search": ["Sr₂In₂O₅ ends, before relaxing and in one cell of its face, in InO, O₂ at 1.8 Å, Sr₂ at 2.3 Å (the cut goes through a plane of In₂O₂, and leaves it partly filled, with InO)", "BiInO₃ ends, before relaxing and in one cell of its face, in Bi₂O₂, O₂ at 1.4 Å, O₂ at 1.7 Å, In₄O at 2.1 Å (the cut goes through a plane of Bi₄O₄, and leaves it partly filled, with Bi₂O₂)"], "other_endings": null, "bonding": "shortest distance across 2.07 Å (Bi–O, the film's atom first); contacts within 1.17 times their covalent radii and 0.7 Å of both atoms' shortest: Bi–O 4.3 per nm² at 2.07–2.14 Å, In–O 2.8 per nm² at 2.10–2.15 Å, O–In 7.1 per nm² at 2.10–2.28 Å, O–Sr 2.8 per nm² at 2.48–2.50 Å", "structure": {"cell_A": [[5.819, 6.059, 0.0], [-5.819, 6.059, 0.0], [0.0, 0.0, 57.6]], "symbols": "In O O O Sr Sr O O In In O O Sr Sr O O In In O O O O Sr Sr O O In In O O Sr Sr O O In In O O O O Sr Sr O O In In O O Sr Sr O O In O In O O O Sr Sr O O In In O O Sr Sr O O In In O O O O Sr Sr O O In In O O Sr Sr O O In In O O O O Sr Sr O O In In O O Sr Sr O O In O O O Bi Bi O O O O In In In In O O O O Bi Bi O O O O Bi Bi O O O O In In In In O O O O Bi Bi O O O O Bi Bi O O O O In In In In O O O O Bi Bi O O O O Bi Bi O O O O In In In In O O O O Bi Bi O O O O Bi Bi O O O O In In In In O O O O Bi Bi O O", "substrate_atoms": 108, "positions_from_the_learned_potential_A": [[2.84, 5.62, 7.02], [2.9, 3.75, 6.68], [-3.18, 6.62, 8.7], [-0.33, 8.63, 8.89], [0.0, 0.28, 9.37], [-2.77, 9.02, 9.08], [1.44, 4.58, 10.7], [4.34, 4.66, 10.72], [-2.96, 6.1, 11.05], [-0.04, 9.13, 10.91], [1.4, 1.53, 11.25], [-1.49, 7.55, 11.34], [0.03, 5.91, 12.67], [2.94, 3.17, 12.67], [2.61, 5.58, 13.16], [-0.3, 9.57, 13.16], [0.19, 2.65, 14.94], [-2.72, 6.44, 14.94], [-3.54, 8.38, 14.94], [-0.63, 6.77, 14.94], [-0.3, 9.57, 16.71], [2.61, 5.58, 16.71], [2.94, 3.17, 17.2], [0.03, 5.91, 17.2], [-1.48, 7.54, 18.63], [1.43, 1.55, 18.63], [-0.05, 9.09, 18.9], [-2.96, 6.06, 18.9], [4.34, 4.58, 19.17], [1.43, 4.51, 19.17], [-2.88, 8.94, 20.6], [0.03, 0.14, 20.6], [-0.3, 8.61, 21.09], [-3.21, 6.54, 21.09], [3.1, 5.68, 22.86], [0.19, 3.41, 22.86], [-0.63, 11.41, 22.86], [2.28, 3.74, 22.86], [-3.21, 6.54, 24.63], [-0.3, 8.61, 24.63], [0.02, 0.14, 25.12], [-2.9, 8.95, 25.14], [1.42, 4.52, 26.56], [4.33, 4.61, 26.56], [-2.97, 6.05, 26.79], [-0.1, 9.1, 26.83], [1.38, 1.49, 26.97], [-1.54, 7.58, 27.14], [0.03, 5.83, 28.55], [2.75, 3.16, 28.56], [2.68, 5.67, 29.07], [-0.12, 9.66, 29.04], [-0.36, 2.88, 30.87], [-0.83, 5.54, 30.84], [-2.98, 5.62, 7.02], [-2.92, 3.75, 6.68], [2.64, 6.62, 8.7], [-0.33, 2.57, 8.89], [0.0, 6.33, 9.37], [-2.77, 2.96, 9.08], [-4.38, 4.58, 10.7], [-1.48, 4.66, 10.72], [2.86, 6.1, 11.05], [-0.04, 3.07, 10.91], [1.4, 7.59, 11.25], [4.33, 7.55, 11.34], [0.03, 11.97, 12.67], [-2.88, 3.17, 12.67], [-3.21, 5.58, 13.16], [-0.3, 3.51, 13.16], [0.19, 8.71, 14.94], [3.1, 6.44, 14.94], [2.28, 8.38, 14.94], [-0.63, 0.71, 14.94], [-0.3, 3.51, 16.71], [-3.21, 5.58, 16.71], [-2.88, 3.17, 17.2], [0.03, 11.97, 17.2], [4.34, 7.54, 18.63], [1.43, 7.61, 18.63], [-0.05, 3.03, 18.9], [2.86, 6.06, 18.9], [-1.48, 4.58, 19.17], [1.43, 10.57, 19.17], [2.94, 8.94, 20.6], [0.03, 6.2, 20.6], [-0.3, 2.55, 21.09], [2.61, 6.54, 21.09], [-2.72, 5.68, 22.86], [0.19, 9.47, 22.86], [-0.63, 5.35, 22.86], [-3.54, 3.74, 22.86], [2.61, 6.54, 24.63], [-0.3, 2.55, 24.63], [0.03, 6.22, 25.14], [2.92, 8.93, 25.12], [1.43, 10.53, 26.52], [-1.48, 4.58, 26.66], [2.84, 6.07, 26.84], [-0.06, 3.02, 26.81], [1.34, 7.57, 27.09], [4.26, 7.61, 27.11], [0.01, 12.07, 28.49], [2.73, 9.19, 28.47], [-3.24, 5.6, 28.94], [0.21, 3.34, 28.98], [3.3, 6.3, 30.89], [3.37, 8.58, 30.81], [-0.16, 4.71, 50.86], [1.48, 7.57, 50.92], [1.86, 5.6, 50.67], [-0.89, 2.59, 50.65], [-2.31, 3.59, 49.54], [3.81, 6.73, 49.64], [-4.71, 6.1, 49.22], [-1.82, 7.14, 49.12], [-0.98, 5.28, 49.02], [-0.8, 11.28, 48.89], [2.02, 8.21, 49.01], [-3.71, 7.95, 48.9], [0.27, 2.87, 48.88], [1.09, 6.04, 48.65], [0.51, 9.55, 48.32], [3.5, 3.69, 48.4], [-1.07, 8.3, 47.27], [-4.02, 5.2, 47.2], [2.85, 8.06, 46.99], [5.49, 5.8, 46.88], [-1.26, 4.68, 46.98], [-3.47, 7.46, 46.85], [-0.79, 2.57, 46.73], [2.16, 5.5, 46.64], [0.7, 6.76, 45.62], [0.99, 3.89, 45.57], [-1.69, 9.34, 45.31], [1.26, 10.21, 45.18], [2.21, 8.29, 44.92], [-3.62, 8.28, 44.92], [-0.7, 5.25, 44.9], [-0.7, 11.29, 44.91], [3.27, 6.26, 44.65], [-1.72, 3.27, 44.52], [-2.24, 6.58, 44.25], [0.73, 0.77, 44.23], [-3.84, 5.36, 43.15], [-0.96, 8.36, 43.14], [0.14, 5.17, 42.92], [2.74, 2.9, 42.91], [1.74, 7.87, 42.87], [-0.43, 10.62, 42.85], [2.32, 5.74, 42.64], [-0.59, 2.66, 42.61], [-2.04, 3.93, 41.56], [4.07, 7.1, 41.52], [-4.42, 6.5, 41.26], [-1.47, 7.37, 41.14], [-0.52, 5.45, 40.87], [-0.54, 11.49, 40.88], [2.39, 8.46, 40.86], [-3.44, 8.44, 40.86], [0.53, 3.42, 40.6], [1.37, 6.48, 40.48], [0.85, 9.8, 40.21], [3.82, 3.98, 40.19], [-0.75, 8.58, 39.11], [-3.69, 5.52, 39.09], [3.22, 8.39, 38.88], [0.01, 0.05, 38.87], [-1.0, 5.03, 38.83], [-3.16, 7.78, 38.8], [-0.41, 2.89, 38.6], [2.5, 5.88, 38.57], [1.04, 7.15, 37.51], [1.34, 4.25, 37.48], [-1.34, 9.71, 37.22], [-4.2, 4.52, 37.1], [2.56, 8.66, 36.83], [-3.27, 8.65, 36.83], [-0.35, 5.62, 36.82], [-0.35, 11.66, 36.82], [3.62, 6.63, 36.56], [-1.36, 3.64, 36.43], [-1.89, 6.95, 36.18], [-4.73, 7.18, 36.2], [-3.47, 5.76, 35.08], [-0.6, 8.72, 35.06], [0.5, 5.47, 34.83], [3.09, 3.28, 34.8], [2.04, 8.19, 34.8], [-0.13, 11.0, 34.77], [2.74, 6.07, 34.58], [-0.24, 3.0, 34.54], [-1.7, 4.23, 33.45], [4.4, 7.42, 33.5], [-4.14, 6.96, 33.32], [-1.13, 7.68, 33.14], [-0.1, 5.76, 32.79], [-0.07, 11.87, 32.81], [2.66, 8.83, 32.83], [-3.09, 8.79, 32.77], [0.83, 3.66, 32.41], [1.83, 6.74, 32.37], [1.09, 10.12, 32.18], [4.11, 4.43, 31.91], [-0.36, 8.91, 31.02], [-2.93, 5.95, 30.96], [-0.34, 0.68, 30.87], [-2.73, 8.1, 30.75]], "relaxed_positions_A": [[2.84, 5.62, 7.02], [2.9, 3.75, 6.68], [-3.18, 6.62, 8.7], [-0.33, 8.63, 8.89], [0.0, 0.28, 9.37], [-2.77, 9.02, 9.08], [1.44, 4.58, 10.7], [4.34, 4.66, 10.72], [-2.96, 6.1, 11.05], [-0.04, 9.13, 10.91], [1.4, 1.53, 11.25], [-1.49, 7.55, 11.34], [0.03, 5.91, 12.67], [2.94, 3.17, 12.67], [2.61, 5.58, 13.16], [-0.3, 9.57, 13.16], [0.19, 2.65, 14.94], [-2.72, 6.44, 14.94], [-3.54, 8.38, 14.94], [-0.63, 6.77, 14.94], [-0.3, 9.57, 16.71], [2.61, 5.58, 16.71], [2.94, 3.17, 17.2], [0.03, 5.91, 17.2], [-1.48, 7.54, 18.63], [1.43, 1.55, 18.63], [-0.05, 9.09, 18.9], [-2.96, 6.06, 18.9], [4.34, 4.58, 19.17], [1.43, 4.51, 19.17], [-2.88, 8.94, 20.6], [0.03, 0.14, 20.6], [-0.3, 8.61, 21.09], [-3.21, 6.54, 21.09], [3.1, 5.68, 22.86], [0.19, 3.41, 22.86], [-0.63, 11.41, 22.86], [2.28, 3.74, 22.86], [-3.21, 6.54, 24.63], [-0.3, 8.61, 24.63], [0.03, 0.14, 25.12], [-2.89, 8.95, 25.14], [1.43, 4.52, 26.56], [4.34, 4.62, 26.56], [-2.96, 6.05, 26.79], [-0.1, 9.11, 26.84], [1.39, 1.5, 26.97], [-1.54, 7.59, 27.13], [0.04, 5.83, 28.55], [2.75, 3.15, 28.57], [2.68, 5.68, 29.07], [-0.11, 9.65, 29.04], [-0.36, 2.87, 30.87], [-0.83, 5.55, 30.84], [-2.98, 5.62, 7.02], [-2.92, 3.75, 6.68], [2.64, 6.62, 8.7], [-0.33, 2.57, 8.89], [0.0, 6.33, 9.37], [-2.77, 2.96, 9.08], [-4.38, 4.58, 10.7], [-1.48, 4.66, 10.72], [2.86, 6.1, 11.05], [-0.04, 3.07, 10.91], [1.4, 7.59, 11.25], [4.33, 7.55, 11.34], [0.03, 11.97, 12.67], [-2.88, 3.17, 12.67], [-3.21, 5.58, 13.16], [-0.3, 3.51, 13.16], [0.19, 8.71, 14.94], [3.1, 6.44, 14.94], [2.28, 8.38, 14.94], [-0.63, 0.71, 14.94], [-0.3, 3.51, 16.71], [-3.21, 5.58, 16.71], [-2.88, 3.17, 17.2], [0.03, 11.97, 17.2], [4.34, 7.54, 18.63], [1.43, 7.61, 18.63], [-0.05, 3.03, 18.9], [2.86, 6.06, 18.9], [-1.48, 4.58, 19.17], [1.43, 10.57, 19.17], [2.94, 8.94, 20.6], [0.03, 6.2, 20.6], [-0.3, 2.55, 21.09], [2.61, 6.54, 21.09], [-2.72, 5.68, 22.86], [0.19, 9.47, 22.86], [-0.63, 5.35, 22.86], [-3.54, 3.74, 22.86], [2.61, 6.54, 24.63], [-0.3, 2.55, 24.63], [0.04, 6.22, 25.14], [2.93, 8.93, 25.12], [1.44, 10.53, 26.52], [-1.47, 4.59, 26.66], [2.85, 6.07, 26.84], [-0.06, 3.02, 26.81], [1.35, 7.57, 27.08], [4.26, 7.61, 27.11], [0.01, 12.07, 28.5], [2.74, 9.19, 28.48], [-3.24, 5.6, 28.95], [0.21, 3.34, 28.98], [3.31, 6.3, 30.9], [3.37, 8.58, 30.82], [-0.16, 4.7, 50.86], [1.48, 7.57, 50.91], [1.86, 5.6, 50.67], [-0.89, 2.58, 50.65], [-2.31, 3.59, 49.54], [3.81, 6.73, 49.64], [-4.71, 6.1, 49.22], [-1.82, 7.14, 49.12], [-0.98, 5.28, 49.02], [-0.8, 11.28, 48.89], [2.02, 8.21, 49.01], [-3.71, 7.94, 48.9], [0.27, 2.87, 48.88], [1.09, 6.04, 48.65], [0.51, 9.55, 48.32], [3.5, 3.69, 48.4], [-1.06, 8.3, 47.27], [-4.02, 5.2, 47.2], [2.85, 8.05, 46.99], [5.5, 5.8, 46.88], [-1.26, 4.68, 46.97], [-3.47, 7.46, 46.84], [-0.79, 2.56, 46.72], [2.16, 5.5, 46.64], [0.7, 6.75, 45.62], [0.99, 3.89, 45.57], [-1.69, 9.34, 45.3], [1.26, 10.21, 45.18], [2.21, 8.29, 44.91], [-3.62, 8.28, 44.92], [-0.7, 5.25, 44.9], [-0.7, 11.29, 44.9], [3.27, 6.26, 44.65], [-1.71, 3.27, 44.52], [-2.24, 6.58, 44.25], [0.73, 0.77, 44.23], [-3.84, 5.36, 43.15], [-0.96, 8.36, 43.14], [0.14, 5.17, 42.92], [2.74, 2.89, 42.91], [1.74, 7.87, 42.87], [-0.43, 10.62, 42.85], [2.32, 5.73, 42.64], [-0.59, 2.66, 42.61], [-2.04, 3.93, 41.55], [4.07, 7.09, 41.52], [-4.42, 6.49, 41.26], [-1.47, 7.36, 41.14], [-0.52, 5.45, 40.87], [-0.54, 11.49, 40.88], [2.39, 8.46, 40.86], [-3.44, 8.44, 40.86], [0.53, 3.42, 40.6], [1.37, 6.48, 40.48], [0.85, 9.8, 40.2], [3.82, 3.98, 40.19], [-0.75, 8.57, 39.11], [-3.69, 5.51, 39.09], [3.22, 8.39, 38.88], [0.01, 0.05, 38.87], [-0.99, 5.02, 38.83], [-3.16, 7.78, 38.8], [-0.41, 2.89, 38.6], [2.5, 5.87, 38.57], [1.04, 7.14, 37.51], [1.34, 4.25, 37.48], [-1.34, 9.71, 37.22], [-4.2, 4.52, 37.1], [2.56, 8.66, 36.83], [-3.27, 8.65, 36.83], [-0.34, 5.62, 36.81], [-0.35, 11.66, 36.82], [3.62, 6.63, 36.56], [-1.36, 3.64, 36.43], [-1.89, 6.95, 36.17], [-4.73, 7.18, 36.2], [-3.47, 5.77, 35.09], [-0.61, 8.73, 35.05], [0.5, 5.47, 34.82], [3.09, 3.27, 34.8], [2.05, 8.19, 34.8], [-0.13, 10.99, 34.76], [2.73, 6.07, 34.59], [-0.24, 3.0, 34.54], [-1.69, 4.22, 33.44], [4.4, 7.42, 33.49], [-4.14, 6.96, 33.32], [-1.13, 7.68, 33.14], [-0.1, 5.76, 32.79], [-0.07, 11.87, 32.81], [2.66, 8.82, 32.83], [-3.09, 8.78, 32.76], [0.83, 3.67, 32.41], [1.83, 6.73, 32.36], [1.08, 10.1, 32.2], [4.11, 4.42, 31.91], [-0.36, 8.91, 31.03], [-2.93, 5.95, 30.97], [-0.34, 0.67, 30.87], [-2.75, 8.09, 30.75]], "largest_force_eV_per_A": 0.036}, "notes_on_the_results": {"warnings": ["The slab of Sr₂In₂O₅ carries a field, by which its levels are put 0.16 eV lower at the interface than in its middle. The values are less sure for that.", "Alone, the slab of Sr₂In₂O₅ has states deep in its gap, as a face that isn't fully reconstructed does. Its bare levels, the dipole and the work may therefore be far from a real surface's, and so may the line-up where the crystals hardly bond.", "The slab of BiInO₃ carries a field, by which its levels are put 0.16 eV lower at the interface than in its middle. The values are less sure for that.", "BiInO₃'s bare levels, and so the dipole, are those of its partly filled plane, and may be far from a real surface's. So may the line-up, where the crystals hardly bond.", "The joined cell has next to no gap in r²SCAN, so the offsets depend on how the states there are filled.", "The joined cell has rearranged, moving an atom of In in Sr₂In₂O₅ by 4.3 Å, and another search could end elsewhere.", "The crystals have begun to react or mix, and the values include that. These atoms have lost at least half of their shortest bonds to their own crystal, and are bonded to the other: 1 Bi of BiInO₃ (from O to O) and 1 O of BiInO₃ (from Bi to In).", "Alone, the slab of Sr₂In₂O₅ has rearranged, moving an atom of In by 3.2 Å. Its bare levels are that slab's, and the work is measured against it.", "The method joins the film to the table's slab again only where under 0.5 J/m² of work is left, so this joined cell is the search's own, and may not be the lowest. A lower one would have a higher work, and could have another line-up and dipole.", "The comparison with measurements had each search's own bare slabs and joined cell, so it doesn't test a work that is found this way.", "The comparison with measurements had no search of the whole zone, and took every spin–orbit shift from r²SCAN, so it doesn't test how the edges of BiInO₃ are found here."], "why_null": "Values of bare_ionisation_energy_eV, bare_electron_affinity_eV, work_of_separation_J_per_m2, interface_dipole_eV and other_endings that aren't known to be sound are left out."}, "run_times": ["structure search with the learned potential PET-MAD and D3 (208 atoms): 1,309 s on 16 vCPUs (AMD EPYC).", "r²SCAN+rVV10 potentials and edges of a bulk crystal in our DFT code, 2 runs (18 to 20 atoms): 10 to 13 s each on 16 vCPUs (AMD EPYC).", "HSE06 band edges of a bulk crystal in our DFT code, 2 runs (18 to 20 atoms): 13 to 15 s each on 60 vCPUs (AMD EPYC).", "r²SCAN+rVV10 relaxation of a slab in our DFT code, 5 runs (100 to 208 atoms): 59 to 304 s each on 16 vCPUs (AMD EPYC, Intel Xeon).", "r²SCAN+rVV10 single point of a slab in our DFT code, 2 runs (208 atoms): 212 to 450 s each on 60 vCPUs (AMD EPYC, Intel Xeon).", "r²SCAN+rVV10 single point of a slab in our DFT code, 3 runs (100 to 108 atoms): 93 to 142 s each on 16 vCPUs (AMD EPYC).", "r²SCAN+rVV10 single point of the table's slab in our DFT code (108 atoms): 269 s on 16 vCPUs (Intel Xeon).", "HSE06 band edges of Sr₂In₂O₅, at listed points and over the zone, in our DFT code (18 atoms): 29 s on 16 vCPUs (Intel Xeon).", "HSE06 band edges of BiInO₃, at listed points and over the zone, in our DFT code (20 atoms): 39 s on 16 vCPUs (Intel Xeon).", "HSE06 band edges of BiInO₃ over the zone, without and with spin–orbit coupling, each started from r²SCAN, in our DFT code (20 atoms): 426 s on 16 vCPUs (Intel Xeon)."]}